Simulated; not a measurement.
{"formula": "Ti6VS12", "space_group": "C2/m", "property": "altermagnetism and spin splitting", "method": {"name": "r²SCAN", "program": "dft", "known_error": "Its classing of a given order agreed with a second analysis for all 137 antiferromagnets in our tests, so it is as sure as the calculated order and structure."}, "notes": ["The remaining notes are on the crystal's structure and ground state.", "Without a U, r²SCAN can turn an insulating sulfide or selenide with moments into a metal, as r²SCAN did GaV₄S₈ in our tests, though most such metals had no gap in HSE06 either.", "r²SCAN can give a metal moments that are too large, or that the real one lacks, and can choose the wrong order."], "values": {"is_altermagnet": false, "largest_spin_moment_within_a_sphere_μB": 2.07}, "structure": {"cell": {"a": 13.096, "b": 10.286, "c": 5.918, "beta": 116.81}, "sites": [["Ti", "4i", 0.2596, 0, 0.269], ["Ti", "8j", 0.2488, 0.3317, 0.2492], ["V", "2a", 0, 0, 0], ["S", "4i", 0.1277, 0, 0.4581], ["S", "4i", 0.3692, 0, 0.0314], ["S", "8j", 0.1265, 0.3317, 0.46], ["S", "8j", 0.1282, 0.165, 0.9648]], "relaxed_in": "r²SCAN", "starting_structure": "a guess, made by putting other elements into another crystal's structure, and relaxing or resizing it with learned potentials"}, "ground_state": {"method": "r²SCAN", "program": "dft", "energy_above_hull_meV_per_atom": 2, "magnetic_order": "antiferromagnetic"}, "notes_on_the_results": {"notes": ["In the calculated order, spins are opposed in all of the V–V pairs at 5.92 Å and in half at 8.33 Å. The real crystal's pattern can be another.", "It isn't an altermagnet, since a translation takes one spin's atoms to the other's, which makes the two spins' bands the same at every k-point. None of the orders that were searched is one."]}}